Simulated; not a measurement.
{"material": "I4/mmm Ca₂ZnN₂(001) on F-43m ZnS(100)", "family": "junctions of semiconductors and insulators", "design": {"substrate": "ZnS", "film": "Ca2ZnN2", "fit": 1}, "method": "One abrupt interface between two stoichiometric slabs in vacuum, at 0 K, with the film strained to the substrate. Each crystal was relaxed beforehand in r²SCAN+rVV10 in VASP. The learned potential PET-MAD ranked its faces and endings, and with D3 chose the arrangement, and but for a ferromagnet set the film's thinning and inner displacements and each slab's far face, which DFT holds as they are. r²SCAN+rVV10 in our DFT code (PAW, 480 eV, dipole correction) relaxed up to 6 Å on each side of the interface, and the same atoms of each slab alone, for up to three pairs of endings. The values are those of the pair with the highest work of separation less what its two cuts cost in the potential. Band edges are those of the unstrained bulk crystals in HSE06, plus any spin–orbit shift from r²SCAN in VASP, lined up by the atoms' potentials in each slab's middle, and followed to the interface along any field there.", "check_against_measurements": {"summary": "The valence offsets were compared with published measurements on 103 pairs, whatever face was measured, and the conduction offsets on 40, many of them derived from measured gaps. They were 0.91 and 0.93 eV off (root mean square). Half of the valence offsets were within 0.38 eV, but 19 missed by over 1 eV, and the worst by 3.9 eV. Sorted afterwards, those with a face that is said to be made neutral by a partly filled plane, or with a warning of a field, did no better than predicting no change, and those with a gap of over 6 eV were about 1.2 eV off. The work and the dipole are unchecked. About a fifth of the library was added after this comparison: most of its magnets, ordered alloys and semimetals, every crystal of over 24 atoms, and those with Pr, Nd or a noble gas.", "properties": {"valence offset": {"bar": "missed, with a mean error in a change of 0.92 eV, against a bar of 0.35 and 1.76 for predicting no change", "least_change_taken_as_resolved": "0.95 eV"}, "conduction offset": {"bar": "missed, with a mean error in a change of 0.70 eV, against a bar of 0.35 and 1.42 for predicting no change", "least_change_taken_as_resolved": "0.95 eV"}}}, "known_limit": "Where a line on other endings gives only their values, their warnings weren't printed. Such an ending may have a field, charge in its bands, next to no gap or rearranged atoms, as about half of those in a test of junctions did. Our DFT code often warns that a k-mesh, which is shifted off Γ, lacks the crystal's symmetry. For 107 bulk crystals with that warning, the HSE06 gaps were within 0.1 eV of VASP's. Its effect on the slabs is untested.", "warnings": ["ZnS's bare levels, and so the dipole, are those of its partly filled plane, and may be far from a real surface's.", "Nothing tests whether the two crystals would react, or whether this interface could be grown. Other faces, endings or oxygen contents can give very different values."], "caution": "Some of these results are doubtful; see the notes after them.", "substrate": {"formula": "ZnS", "space_group": "F-43m", "lattice_lengths_A": [5.37, 5.37, 5.37], "face": "(100)", "cells_in_the_ending": 2, "outer_planes_before_relaxing": "Zn, S₂ at 1.3 Å, Zn₂ at 2.7 Å", "hse06_gap_eV": 3.4, "spin_orbit_coupling_included": true, "bare_ionisation_energy_eV": 6.28, "bare_electron_affinity_eV": 2.88}, "film": {"formula": "Ca2ZnN2", "space_group": "I4/mmm", "lattice_lengths_A": [3.563, 3.563, 12.53], "face": "(001)", "cells_in_the_ending": 1, "outer_planes_before_relaxing": "CaN, Zn at 2.0 Å", "hse06_gap_eV": 1.6, "spin_orbit_coupling_included": true, "bare_ionisation_energy_eV": 1.94, "bare_electron_affinity_eV": 0.34}, "fit": "5 cells of Ca₂ZnN₂(001) on 4 of ZnS(100), with [120] along [01-1], in 57.7 Å² and 156 atoms; the film is strained by −4.7% and −4.7% in the plane and +1.9% along its normal", "values": {"valence_offset_eV": 1.63, "conduction_offset_eV": -0.18, "work_of_separation_J_per_m2": 1.23, "shortest_distance_across_A": 1.93, "interface_dipole_eV": -2.71, "alignment": "straddling (type I), with the lower conduction edge in Ca₂ZnN₂ and the higher valence edge in Ca₂ZnN₂"}, "standard_errors": {}, "definitions": {"valence_offset_eV": "The film's valence edge less the substrate's.", "conduction_offset_eV": "The film's conduction edge less the substrate's.", "work_of_separation_J_per_m2": "The energy to part the interface into two relaxed slabs, with the film still strained.", "shortest_distance_across_A": "The shortest distance between an atom of the substrate and one of the film.", "interface_dipole_eV": "How far joining raises the film's levels against the substrate's, from where a common vacuum level puts them."}, "search": ["the learned potential PET-MAD, with D3's dispersion, relaxed 32 placings of 2 pairs of endings, and has a work of separation of 1.24 J/m² for this one", "ZnS(100) is made neutral by a partly filled outer plane, and ends, before relaxing and in 2 cells of its face, in Zn, S₂ at 1.3 Å, Zn₂ at 2.7 Å", "Ca₂ZnN₂ ends, before relaxing and in one cell of its face, in CaN, Zn at 2.0 Å"], "other_endings": ["in the same DFT with ZnS ending in S, Zn₂ at 1.3 Å, S₂ at 2.7 Å, which ranks 0.89 J/m² behind: valence offset +1.91 eV, conduction offset +0.11 eV, dipole −4.23 eV and work of separation 0.64 J/m²"], "bonding": "shortest distance across 1.93 Å (N–Zn, the film's atom first); contacts within 1.17 times their covalent radii and 0.7 Å of both atoms' shortest: N–Zn 3.5 per nm² at 1.93 Å, Ca–S 8.7 per nm² at 2.83–3.27 Å", "structure": {"cell_A": [[0.0, 7.595, 0.0], [-7.595, 0.0, 0.0], [0.0, 0.0, 56.0]], "symbols": "Zn S S Zn Zn S S Zn Zn S S Zn Zn S S Zn Zn S S Zn Zn S S Zn Zn S S Zn Zn S S Zn Zn S S Zn Zn S S Zn Zn S S Zn Zn S S Zn Zn S S Zn Zn S S Zn Ca N Zn N Ca Ca N Zn N Ca Ca N Zn N Ca Ca N Zn N Ca Ca N Zn N Ca Ca N Zn N Ca Ca N Zn N Ca Ca N Zn N Ca Ca N Zn N Ca Ca N Zn N Ca Ca N Zn N Ca Ca N Zn N Ca Ca N Zn N Ca Ca N Zn N Ca Ca N Zn N Ca Ca N Zn N Ca Ca N Zn N Ca Ca N Zn N Ca Ca N Zn N Ca Ca N Zn N Ca", "substrate_atoms": 56, "positions_from_the_learned_potential_A": [[-5.7, 1.9, 6.75], [-0.21, 1.9, 6.95], [-7.39, 5.7, 6.95], [-0.0, 0.0, 8.34], [-0.0, 3.8, 8.34], [-5.7, 3.78, 9.69], [-1.9, 3.82, 9.69], [-5.7, 1.9, 11.05], [-1.9, 1.9, 11.03], [-0.0, 1.9, 12.37], [0.0, 5.7, 12.37], [-3.8, 3.8, 13.72], [0.0, 3.8, 13.72], [-5.7, 3.8, 15.06], [-1.9, 3.8, 15.06], [-5.7, 1.9, 16.4], [-1.9, 1.9, 16.4], [0.0, 1.9, 17.74], [0.0, 5.7, 17.74], [-3.77, 3.8, 19.08], [-0.03, 3.81, 19.08], [-5.7, 3.84, 20.38], [-1.9, 3.83, 20.48], [-1.9, 5.69, 21.91], [-1.88, 1.9, 21.78], [-7.52, 1.6, 23.02], [-7.53, 5.53, 23.25], [-6.82, 3.48, 24.01], [-1.9, 5.7, 6.75], [-4.01, 5.7, 6.95], [-3.59, 1.9, 6.95], [-3.8, 3.8, 8.34], [-3.8, 0.0, 8.34], [-1.9, 7.58, 9.69], [-5.7, 0.02, 9.69], [-1.9, 5.7, 11.05], [-5.7, 5.7, 11.03], [-3.8, 5.7, 12.37], [-3.8, 1.9, 12.37], [0.0, 0.0, 13.72], [-3.8, 0.0, 13.72], [-1.9, 0.0, 15.06], [-5.7, 0.0, 15.06], [-1.9, 5.7, 16.4], [-5.7, 5.7, 16.4], [-3.8, 5.7, 17.74], [-3.8, 1.9, 17.74], [-0.02, 7.59, 19.08], [-3.76, 7.58, 19.08], [-1.89, 7.56, 20.48], [-5.68, 7.55, 20.37], [-5.69, 1.9, 21.59], [-5.69, 5.7, 21.78], [-3.87, 5.86, 23.25], [-3.85, 2.21, 23.01], [-4.55, 0.33, 24.01], [-6.42, 3.44, 49.25], [-4.14, 2.68, 48.94], [-4.14, 2.68, 47.11], [-4.14, 2.68, 45.29], [-6.42, 3.44, 45.06], [-4.14, 2.68, 42.84], [-1.86, 1.92, 42.6], [-6.42, 3.44, 40.78], [-6.42, 3.44, 38.95], [-4.14, 2.68, 38.7], [-6.42, 3.44, 36.46], [-4.14, 2.68, 36.22], [-4.14, 2.68, 34.39], [-4.14, 2.68, 32.57], [-6.42, 3.44, 32.32], [-4.15, 2.67, 30.05], [-1.86, 1.92, 29.94], [-6.44, 3.44, 27.77], [-6.45, 3.41, 25.9], [-4.05, 2.75, 25.77], [-3.38, 4.96, 49.25], [-1.1, 4.2, 48.94], [-1.1, 4.2, 47.11], [-1.1, 4.2, 45.29], [-3.38, 4.96, 45.06], [-1.1, 4.2, 42.84], [-6.42, 3.44, 42.6], [-3.38, 4.96, 40.78], [-3.38, 4.96, 38.95], [-1.1, 4.2, 38.7], [-3.38, 4.96, 36.46], [-1.1, 4.2, 36.22], [-1.1, 4.2, 34.39], [-1.1, 4.2, 32.57], [-3.38, 4.96, 32.32], [-1.1, 4.19, 30.12], [-6.42, 3.45, 29.59], [-3.4, 4.97, 28.19], [-3.44, 5.0, 26.41], [-1.24, 4.26, 25.9], [-4.9, 0.4, 49.25], [-2.62, 7.23, 48.94], [-2.62, 7.24, 47.11], [-2.62, 7.23, 45.29], [-4.9, 0.4, 45.06], [-2.62, 7.23, 42.84], [-0.34, 6.48, 42.6], [-4.9, 0.4, 40.78], [-4.9, 0.4, 38.95], [-2.62, 7.24, 38.7], [-4.9, 0.4, 36.46], [-2.62, 7.23, 36.22], [-2.62, 7.24, 34.39], [-2.62, 7.24, 32.57], [-4.9, 0.4, 32.32], [-2.62, 7.24, 30.12], [-0.34, 6.48, 30.0], [-4.9, 0.4, 27.77], [-4.9, 0.42, 25.91], [-2.51, 7.17, 25.9], [-1.86, 1.92, 49.25], [-7.18, 1.16, 48.94], [-7.18, 1.16, 47.11], [-7.18, 1.16, 45.29], [-1.86, 1.92, 45.06], [-7.18, 1.16, 42.84], [-4.9, 0.4, 42.6], [-1.86, 1.92, 40.78], [-1.86, 1.92, 38.95], [-7.18, 1.16, 38.7], [-1.86, 1.92, 36.46], [-7.18, 1.16, 36.22], [-7.18, 1.16, 34.39], [-7.18, 1.16, 32.57], [-1.86, 1.92, 32.32], [-7.17, 1.17, 30.05], [-4.9, 0.38, 29.59], [-1.87, 1.92, 28.12], [-1.88, 1.91, 26.32], [-7.29, 1.07, 25.78], [-0.34, 6.48, 49.25], [-5.66, 5.72, 48.94], [-5.66, 5.72, 47.11], [-5.66, 5.71, 45.29], [-0.34, 6.47, 45.06], [-5.66, 5.72, 42.84], [-3.38, 4.96, 42.6], [-0.34, 6.48, 40.78], [-0.34, 6.48, 38.95], [-5.66, 5.72, 38.7], [-0.34, 6.48, 36.46], [-5.66, 5.72, 36.22], [-5.66, 5.72, 34.39], [-5.66, 5.72, 32.57], [-0.34, 6.48, 32.32], [-5.66, 5.71, 30.06], [-3.38, 4.94, 29.99], [-0.33, 6.46, 28.19], [-0.31, 6.42, 26.41], [-5.67, 5.71, 25.73]], "relaxed_positions_A": [[-5.7, 1.9, 6.75], [-0.21, 1.9, 6.95], [-7.39, 5.7, 6.95], [-0.0, 0.0, 8.34], [-0.0, 3.8, 8.34], [-5.7, 3.78, 9.69], [-1.9, 3.82, 9.69], [-5.7, 1.9, 11.05], [-1.9, 1.9, 11.03], [0.0, 1.9, 12.37], [0.0, 5.7, 12.37], [-3.8, 3.8, 13.72], [0.0, 3.8, 13.72], [-5.7, 3.8, 15.06], [-1.9, 3.8, 15.06], [-5.7, 1.9, 16.4], [-1.9, 1.9, 16.4], [0.0, 1.9, 17.74], [0.0, 5.7, 17.74], [-3.77, 3.8, 19.09], [-0.03, 3.81, 19.08], [-5.7, 3.84, 20.37], [-1.9, 3.83, 20.47], [-1.9, 5.7, 21.9], [-1.89, 1.9, 21.77], [-7.53, 1.6, 23.03], [-7.53, 5.54, 23.24], [-6.83, 3.49, 24.01], [-1.9, 5.7, 6.75], [-4.01, 5.7, 6.95], [-3.59, 1.9, 6.95], [-3.8, 3.8, 8.34], [-3.8, 0.0, 8.34], [-1.9, 7.58, 9.69], [-5.7, 0.02, 9.69], [-1.9, 5.7, 11.05], [-5.7, 5.7, 11.03], [-3.8, 5.7, 12.37], [-3.8, 1.9, 12.37], [0.0, 0.0, 13.72], [-3.8, 0.0, 13.72], [-1.9, 0.0, 15.06], [-5.7, 0.0, 15.06], [-1.9, 5.7, 16.4], [-5.7, 5.7, 16.4], [-3.8, 5.7, 17.74], [-3.8, 1.9, 17.74], [-0.02, 7.59, 19.09], [-3.76, 7.58, 19.08], [-1.89, 7.57, 20.47], [-5.69, 7.56, 20.37], [-5.69, 1.9, 21.6], [-5.7, 5.7, 21.77], [-3.86, 5.85, 23.23], [-3.85, 2.21, 23.02], [-4.53, 0.32, 24.01], [-6.42, 3.43, 49.28], [-4.15, 2.67, 48.97], [-4.14, 2.68, 47.14], [-4.15, 2.67, 45.33], [-6.42, 3.43, 45.09], [-4.14, 2.67, 42.87], [-1.87, 1.92, 42.63], [-6.42, 3.43, 40.81], [-6.42, 3.43, 38.98], [-4.14, 2.67, 38.73], [-6.42, 3.43, 36.49], [-4.14, 2.67, 36.25], [-4.15, 2.68, 34.42], [-4.15, 2.68, 32.6], [-6.42, 3.43, 32.35], [-4.15, 2.67, 30.08], [-1.87, 1.92, 29.95], [-6.43, 3.44, 27.79], [-6.45, 3.4, 25.91], [-4.06, 2.74, 25.78], [-3.38, 4.95, 49.28], [-1.11, 4.19, 48.97], [-1.11, 4.19, 47.14], [-1.11, 4.19, 45.33], [-3.38, 4.95, 45.09], [-1.11, 4.19, 42.87], [-6.42, 3.43, 42.63], [-3.39, 4.95, 40.81], [-3.39, 4.95, 38.98], [-1.11, 4.19, 38.73], [-3.39, 4.95, 36.49], [-1.11, 4.19, 36.25], [-1.11, 4.19, 34.42], [-1.11, 4.19, 32.6], [-3.39, 4.95, 32.35], [-1.11, 4.19, 30.14], [-6.42, 3.45, 29.61], [-3.41, 4.96, 28.19], [-3.45, 5.0, 26.41], [-1.23, 4.26, 25.94], [-4.9, 0.4, 49.28], [-2.63, 7.23, 48.97], [-2.63, 7.23, 47.14], [-2.63, 7.23, 45.33], [-4.9, 0.4, 45.09], [-2.63, 7.23, 42.87], [-0.35, 6.47, 42.63], [-4.9, 0.4, 40.81], [-4.91, 0.4, 38.98], [-2.63, 7.23, 38.73], [-4.9, 0.4, 36.49], [-2.63, 7.23, 36.25], [-2.63, 7.23, 34.42], [-2.63, 7.23, 32.6], [-4.9, 0.4, 32.35], [-2.63, 7.23, 30.14], [-0.34, 6.48, 30.01], [-4.9, 0.38, 27.79], [-4.9, 0.42, 25.91], [-2.51, 7.17, 25.93], [-1.86, 1.92, 49.28], [-7.18, 1.16, 48.97], [-7.18, 1.16, 47.14], [-7.18, 1.15, 45.33], [-1.87, 1.91, 45.09], [-7.18, 1.16, 42.87], [-4.9, 0.4, 42.63], [-1.87, 1.92, 40.81], [-1.87, 1.92, 38.98], [-7.18, 1.16, 38.73], [-1.87, 1.92, 36.49], [-7.18, 1.16, 36.25], [-7.18, 1.16, 34.42], [-7.18, 1.16, 32.6], [-1.87, 1.92, 32.35], [-7.18, 1.16, 30.08], [-4.91, 0.38, 29.61], [-1.87, 1.91, 28.13], [-1.88, 1.91, 26.33], [-7.28, 1.08, 25.79], [-0.35, 6.47, 49.28], [-5.67, 5.71, 48.97], [-5.66, 5.71, 47.14], [-5.66, 5.71, 45.33], [-0.35, 6.47, 45.09], [-5.66, 5.71, 42.87], [-3.39, 4.95, 42.63], [-0.35, 6.47, 40.81], [-0.35, 6.47, 38.98], [-5.66, 5.71, 38.73], [-0.35, 6.47, 36.49], [-5.66, 5.71, 36.25], [-5.66, 5.71, 34.42], [-5.66, 5.71, 32.6], [-0.35, 6.47, 32.35], [-5.66, 5.71, 30.09], [-3.39, 4.94, 30.01], [-0.33, 6.46, 28.2], [-0.3, 6.42, 26.42], [-5.67, 5.71, 25.73]], "largest_force_eV_per_A": 0.046}, "notes_on_the_results": {"warnings": ["In the slab of Ca₂ZnN₂, the elements' potentials have shifted from the bulk's by amounts that differ by 0.57 eV, and their mean places its edges.", "Alone, the slab of Ca₂ZnN₂ has states deep in its gap, as a face that isn't fully reconstructed does. Its bare levels, the dipole and the work may therefore be far from a real surface's."]}, "run_times": ["structure search with the learned potential PET-MAD and D3 (156 atoms): 213 s on 16 vCPUs (AMD EPYC).", "r²SCAN+rVV10 potentials and edges of a bulk crystal in our DFT code, 2 runs (2 to 5 atoms): 4 to 7 s each on 16 vCPUs (AMD EPYC, Intel Xeon).", "HSE06 band edges of a bulk crystal in our DFT code, 2 runs (2 to 5 atoms): 6 to 9 s each on 16 vCPUs (AMD EPYC, Intel Xeon).", "r²SCAN+rVV10 relaxation of a slab in our DFT code, 5 runs (56 to 156 atoms): 37 to 1,346 s each on 16 vCPUs (AMD EPYC, Intel Xeon).", "r²SCAN+rVV10 single point of a slab in our DFT code, 5 runs (56 to 156 atoms): 36 to 581 s each on 16 vCPUs (AMD EPYC, Intel Xeon)."]}